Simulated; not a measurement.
{"title": "Ordered monolayers of R–SH (R = phenyl) on bare TiN(100)", "method": "Plane-wave PAW DFT in VASP 6.6.1, at 0 K with no vibrations. rev-vdW-DF2 relaxed the structures, and r²SCAN+rVV10, optB88-vdW and BEEF-vdW are single points on those. The three vdW-DFs use VASP's recommended PAW datasets at 500 eV, and r²SCAN+rVV10 harder ones at 600 eV. The single points have real-space projectors, a dipole correction and on a metal a finer mesh of k-points than the relaxations. Smearing is Gaussian, of 0.15 eV on a metal and otherwise 0.03, and energies are extrapolated to none. At each density, rigid molecules with extended chains were packed from random starts, the learned potential PET-MAD-S with D3 relaxed and varied the best of those, and DFT relaxed the lowest few. The free molecule is the lowest of up to four conformers, with its chain extended. Further searches started with a ring lying flat on the face, and at each density also with an upright molecule beside it. That one had to stay bound to the face.", "known_errors": "This kind of calculation missed our marks against measured monolayers, each of which was compared at its measured density, or else at the one with the lowest energy per molecule. For 33 layers the change of work function was off by 0.5 to 0.6 eV (69 to 87%, by the functional), mostly too negative, which is about as poor as guessing one value. Only 8 of those were measured from a clean face, and there rev-vdW-DF2 was off by 0.4 eV (56%). The tilts of 22 were off by 23° (109%), mostly too large. The thicknesses of 13 were off by 18%, and the densities of 18 by 19%, both mostly too small. The energies are unchecked. A second, harder search of 55 random layers found a packing over 0.1 eV lower for 3 of them, by up to 0.3 eV (16%). It moved their changes of work function, which depend strongly on the packing, by about 0.14 eV (12%) on average, and by up to 1.6 eV. Finer k-points moved 16 layers' energies by at most 0.02 eV (0.3% on average). The layer is a perfect crystal with at most three molecules in its cell, on a flat face. So small a cell can space the heads unevenly, which overstates a layer's crowding. A real layer has disordered chains, domains and pinholes, and may rebuild the face, as thiolates do on Cu, Ag and Au by binding adatoms. The search started from the stated form of the head, with acidic protons free to move, so another form may be lower. No barrier to forming the layer, or to its falling apart, was calculated. The energies leave out the entropy that a gas loses on binding, and any solvent, so they don't by themselves say which density forms. ", "face": {"name": "bare TiN(100)", "made": "The slab was cut from the bulk crystal, with 4 atomic layers. The lowest 2 are held at the bulk's places. It keeps the lattice constants of r²SCAN+rVV10, and was relaxed again in each layer's own cell."}, "molecule": {"formula": "C₆H₆S", "smiles": "Sc1ccccc1", "R": "phenyl"}, "equation": "R–SH → RS* + ½ H₂", "notation": "* marks what is on the face, and a negative energy is downhill from the clean face and the gas. A tilt is from the face's normal, and the thickness runs from the clean face's highest atom to each molecule's highest, both other than H, and is averaged over the cell's molecules. The change of work function is that of the vacuum level over the face, against that under the slab.", "layers": [{"molecules_per_nm²": 4.48, "area_per_molecule_Å²": 22.3, "molecules_in_the_cell": 2, "k_points": "6×6", "energy_of_the_equation_per_molecule_eV": {"rev-vdW-DF2": -1.37, "r²SCAN+rVV10": -1.53, "optB88-vdW": -1.59, "BEEF-vdW": -0.92}, "energy_per_area_in_rev-vdW-DF2_eV_per_nm²": -6.1, "change_of_work_function_eV": {"rev-vdW-DF2": 0.59, "r²SCAN+rVV10": 0.78, "optB88-vdW": 0.62, "BEEF-vdW": 0.73}, "work_function_of_the_clean_slab_eV": {"rev-vdW-DF2": 3.18, "r²SCAN+rVV10": 2.78, "optB88-vdW": 3.19, "BEEF-vdW": 3.14}, "tilt_of_each_tail_degrees": [44, 45], "thickness_Å": 5.7, "each_molecule's_bonds_to_the_face_Å": ["S–Ti 2.50, S–Ti 2.75", "S–Ti 2.54, S–Ti 2.65"], "packings_relaxed_with_the_potential": 61, "DFT's_other_packings_above_it_eV_per_molecule": [0.01, 0.02]}, {"molecules_per_nm²": 3.74, "area_per_molecule_Å²": 26.8, "molecules_in_the_cell": 1, "k_points": "7×10", "energy_of_the_equation_per_molecule_eV": {"rev-vdW-DF2": -1.57, "r²SCAN+rVV10": -1.74, "optB88-vdW": -1.78, "BEEF-vdW": -1.18}, "energy_per_area_in_rev-vdW-DF2_eV_per_nm²": -5.9, "change_of_work_function_eV": {"rev-vdW-DF2": 0.84, "r²SCAN+rVV10": 1.04, "optB88-vdW": 0.88, "BEEF-vdW": 1.0}, "work_function_of_the_clean_slab_eV": {"rev-vdW-DF2": 3.2, "r²SCAN+rVV10": 2.8, "optB88-vdW": 3.2, "BEEF-vdW": 3.15}, "tilt_of_each_tail_degrees": [49], "thickness_Å": 5.2, "each_molecule's_bonds_to_the_face_Å": ["S–Ti 2.56, S–Ti 2.72"], "packings_relaxed_with_the_potential": 51, "DFT's_other_packings_above_it_eV_per_molecule": [0.0, 0.13, 0.17]}, {"molecules_per_nm²": 3.2, "area_per_molecule_Å²": 31.2, "molecules_in_the_cell": 2, "k_points": "5×6", "energy_of_the_equation_per_molecule_eV": {"rev-vdW-DF2": -1.66, "r²SCAN+rVV10": -1.88, "optB88-vdW": -1.86, "BEEF-vdW": -1.21}, "energy_per_area_in_rev-vdW-DF2_eV_per_nm²": -5.3, "change_of_work_function_eV": {"rev-vdW-DF2": 1.0, "r²SCAN+rVV10": 1.21, "optB88-vdW": 1.04, "BEEF-vdW": 1.14}, "work_function_of_the_clean_slab_eV": {"rev-vdW-DF2": 3.18, "r²SCAN+rVV10": 2.79, "optB88-vdW": 3.19, "BEEF-vdW": 3.14}, "tilt_of_each_tail_degrees": [73, 51], "thickness_Å": 4.6, "each_molecule's_bonds_to_the_face_Å": ["S–Ti 2.60, C–Ti 2.69, S–Ti 2.72", "S–Ti 2.46"], "packings_relaxed_with_the_potential": 59, "DFT's_other_packings_above_it_eV_per_molecule": [0.03, 0.06]}], "between_the_densities": {"molecules_per_nm²_with_the_lowest_energy_per_molecule": {"rev-vdW-DF2": 3.2, "r²SCAN+rVV10": 3.2, "optB88-vdW": 3.2, "BEEF-vdW": 3.2}, "one_density_is_within_0.05_eV_of_the_lowest_in_every_method": true, "energy_of_each_added_molecule_eV": {"from 3.20 to 3.74 per nm²": {"rev-vdW-DF2": -1.1, "r²SCAN+rVV10": -0.9, "optB88-vdW": -1.3, "BEEF-vdW": -1.0}, "from 3.74 to 4.48 per nm²": {"rev-vdW-DF2": -0.4, "r²SCAN+rVV10": -0.5, "optB88-vdW": -0.6, "BEEF-vdW": 0.3}}, "note": "An added molecule's energy is a small difference between two layers, which magnifies their errors several times."}, "structure_of_one_layer": {"molecules_per_nm²": 4.48, "cell_Å": [[5.799, 3.314, 0.0], [-3.314, 5.799, 0.0], [0.0, 0.0, 30.0]], "atoms_Å": ["Ti -0.41 2.07 1.00 held", "N 1.66 2.49 1.00 held", "Ti 1.66 2.49 3.11 held", "N 3.73 2.90 3.11 held", "Ti 3.71 2.89 5.24", "N 0.00 0.00 5.25", "Ti 0.00 0.01 7.25", "N 2.91 7.08 7.28", "Ti 1.24 4.56 1.00 held", "N 3.31 4.97 1.00 held", "Ti 3.31 4.97 3.11 held", "N -0.41 2.07 3.11 held", "Ti -0.41 2.07 5.24", "N 1.65 2.48 5.25", "Ti 1.67 2.46 7.36", "N -1.25 6.16 7.31", "Ti 2.90 7.04 1.00 held", "N -0.83 4.14 1.00 held", "Ti -0.83 4.14 3.11 held", "N 1.24 4.56 3.11 held", "Ti 1.26 4.56 5.23", "N 3.32 4.97 5.27", "Ti 3.27 5.00 7.35", "N 3.76 2.92 7.31", "Ti -1.24 6.21 1.00 held", "N 0.83 6.63 1.00 held", "Ti 0.83 6.63 3.11 held", "N 2.90 7.04 3.11 held", "Ti 2.86 7.03 5.22", "N -0.83 4.14 5.25", "Ti -0.80 4.13 7.24", "N -0.42 2.07 7.40", "Ti 3.73 2.90 1.00 held", "N 0.00 0.00 1.00 held", "Ti 0.00 0.00 3.11 held", "N -1.24 6.21 3.11 held", "Ti -1.20 6.22 5.22", "N 0.83 6.63 5.29", "Ti 0.82 6.65 7.64", "N 1.21 4.53 7.30", "S 2.70 2.12 9.61", "C 1.75 1.22 10.80", "C 2.30 1.04 12.08", "C 1.56 0.40 13.08", "C 0.28 -0.09 12.81", "C -0.27 0.08 11.54", "C 0.45 0.74 10.55", "H 3.30 1.40 12.29", "H 2.01 0.26 14.07", "H -0.29 -0.61 13.59", "H -1.27 -0.28 11.31", "H -0.04 0.98 9.59", "S 2.31 6.00 9.60", "C 1.47 4.98 10.79", "C 2.07 4.80 12.05", "C 1.41 4.07 13.04", "C 0.16 3.51 12.80", "C -0.43 3.67 11.55", "C 0.21 4.41 10.56", "H 3.06 5.22 12.25", "H 1.90 3.93 14.02", "H -0.35 2.93 13.57", "H -1.42 3.27 11.33", "H -0.31 4.62 9.62"]}, "run_times": ["rev-vdW-DF2 relaxation of a molecule in VASP, with the learned potential PET-MAD-S choosing the steps (13 atoms): 258 s on 32 vCPUs (AMD EPYC).", "single points of a molecule in VASP, in rev-vdW-DF2, optB88-vdW, BEEF-vdW (13 atoms): 193 s on 32 vCPUs (AMD EPYC).", "single points of a molecule in VASP, in r²SCAN+rVV10 (13 atoms): 223 s on 32 vCPUs (AMD EPYC).", "rev-vdW-DF2 relaxation of a molecule in VASP, with the learned potential PET-MAD-S choosing the steps (2 atoms): 160 s on 8 vCPUs (AMD EPYC).", "single points of a molecule in VASP, in rev-vdW-DF2, optB88-vdW, BEEF-vdW (2 atoms): 206 s on 8 vCPUs (AMD EPYC).", "single points of a molecule in VASP, in r²SCAN+rVV10 (2 atoms): 183 s on 8 vCPUs (AMD EPYC).", "search over packings with the learned potential PET-MAD-S and D3, 5 runs (64 to 80 atoms): 176 to 620 s each on 32 vCPUs (AMD EPYC, Intel Xeon).", "rev-vdW-DF2 relaxation in VASP, with the learned potential PET-MAD-S choosing the steps, 9 runs (56 to 80 atoms): 1,023 to 4,364 s each on 32 vCPUs (AMD EPYC, Intel Xeon).", "rev-vdW-DF2 relaxation in VASP, with the learned potential PET-MAD-S choosing the steps, 9 runs (24 to 48 atoms): 766 to 2,947 s each on 16 vCPUs (AMD EPYC).", "single points in VASP, in rev-vdW-DF2, optB88-vdW, BEEF-vdW, 5 runs (56 to 80 atoms): 1,906 to 3,606 s each on 32 vCPUs (AMD EPYC, Intel Xeon).", "single points in VASP, in rev-vdW-DF2, optB88-vdW, BEEF-vdW, 5 runs (24 to 48 atoms): 1,914 to 3,334 s each on 16 vCPUs (AMD EPYC, Intel Xeon).", "single points in VASP, in r²SCAN+rVV10, 6 runs (24 to 80 atoms): 1,775 to 7,792 s each on 32 vCPUs (AMD EPYC, Intel Xeon).", "single points in VASP, in rev-vdW-DF2, with spin, 2 runs (64 to 80 atoms): 941 to 1,609 s each on 32 vCPUs (AMD EPYC, Intel Xeon).", "search over packings with the learned potential PET-MAD-S and D3, 2 runs (36 atoms): 139 to 189 s each on 16 vCPUs (AMD EPYC).", "single points in VASP, in rev-vdW-DF2, with spin (36 atoms): 892 s on 16 vCPUs (AMD EPYC)."]}